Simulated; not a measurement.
{"material": "P6₃/mmc C(0001) on Fm-3m MgO(100)", "family": "metals on semiconductors and insulators", "design": {"substrate": "MgO", "film": "C P6_3/mmc", "fit": 1}, "method": "One abrupt interface between two stoichiometric slabs in vacuum, at 0 K, with the film strained to the substrate. Indices are on the axes of each space group's standard setting. Each crystal was relaxed beforehand in r²SCAN+rVV10 in VASP. The learned potential PET-MAD ranked its faces and endings, and with D3 chose the arrangement, and but for magnetic metals and some other magnets set the film's thinning and inner displacements and each slab's far face, which DFT holds as they are. r²SCAN+rVV10 in our DFT code (PAW, 480 eV, dipole correction) relaxed up to 6 Å on each side of the interface, and the same atoms of each slab alone, for up to three pairs of endings. The values are those of the pair with the highest work of separation less the cost of its two cuts, which is the potential's less what the bare slabs gain in DFT. Band edges are those of the unstrained bulk crystals in HSE06, plus any spin–orbit shift from r²SCAN in VASP, lined up by the atoms' potentials in each slab's middle, and followed to the interface along any field there.", "check_against_measurements": {"summary": "The barriers were compared with published measurements on 249 pairs, whatever face was measured and with a pair's two barriers related by its measured gap, and were 0.45 eV off for electrons and 0.53 for holes (root mean square), with the largest misses on wide gaps. Their differences between two substrates under one metal beat predicting none, though for electrons only narrowly without the gaps of over 5 eV, but those between two metals on one substrate didn't: they were 0.44 eV off against 0.38, though 70% of those measured at 0.2 eV or more had the right sign. The works were compared with those of 62 pairs, mostly from liquid drops on ceramics or glass and then raised by 28% (the median by which the solid metals' calculated surface energies exceed their liquids' measured surface tensions), and were 0.76 J/m² too high on average, most of all on nitrides, SiC and diamond, and their differences were worse than predicting none (1.04 against 0.54 J/m²). The dipole is unchecked. Where two metals' barriers were calculated to differ by 0.65 eV or more, the measured difference was typically a third of that, so a ranking of metals is the calculation's, and may not hold in real contacts. The 25 electron barriers that were calculated at 0.6 eV or less, with 1.5 eV or more for holes, were 0.5 eV too low on average. About a fifth of the library was added after this comparison: most of its magnets, ordered alloys and semimetals, every crystal of over 24 atoms, and those with Pr, Nd or a noble gas. Eleven electron barriers with those metals, seven of them Cr's, were then 0.77 eV off, or 0.43 without Cr on BN, which was 2.2 eV too low. Three more were stopped unfinished.", "properties": {"electron barrier": {"bar": "missed, with an error in a change of substrate of 0.63 eV, against a bar of 0.40 and 1.31 for predicting no change", "least_change_taken_as_resolved": "0.65 eV"}, "hole barrier": {"bar": "missed, with an error in a change of substrate of 0.80 eV, against a bar of 0.40 and 1.71 for predicting no change", "least_change_taken_as_resolved": "0.8 eV"}}, "failed": {"a barrier's change between two metals on one substrate": "an error of 0.44 eV, against a bar of 0.40 and 0.38 for predicting no change", "work of separation": "an error in a change of 1.04 J/m², against a bar of 0.45 and 0.54 for predicting no change"}}, "known_limit": "Against measurements of liquid metals on crystals with a gap, this method's works of separation did worse than predicting no change. They are those of ideal, clean faces, and can be many times the measured ones, above all on diamond, SiC and nitrides. Our DFT code often warns that a k-mesh, which is shifted off Γ, lacks the crystal's symmetry. For 107 bulk crystals with that warning, the HSE06 gaps were within 0.1 eV of VASP's. Its effect on the slabs is untested.", "warnings": ["Nothing tests how far the two crystals would react in time, or whether this interface could be grown. Other faces, endings or oxygen contents can give very different values."], "caution": "Some of these results are doubtful; see the notes after them.", "substrate": {"formula": "MgO", "space_group": "Fm-3m", "lattice_lengths_A": [4.185, 4.185, 4.185], "face": "(100)", "cells_in_the_ending": 1, "outer_planes_before_relaxing": "MgO, MgO at 2.1 Å", "on_the_relaxed_bare_face": "each element's outermost atom lies at a depth of 0.0 Å for O and 0.0 Å for Mg", "hse06_gap_eV": 6.69, "r2scan_rvv10_gap_without_spin_orbit_coupling_eV": 5.78, "spin_orbit_coupling_included": false, "bare_ionisation_energy_eV": 6.3, "bare_electron_affinity_eV": -0.39}, "film": {"formula": "C", "space_group": "P6_3/mmc", "lattice_lengths_A": [2.456, 2.456, 6.64], "face": "(0001)", "cells_in_the_ending": 1, "outer_planes_before_relaxing": "C₂, C₂ at 3.3 Å", "note": "The lattice lengths are the unstrained crystal's, and the bare levels the strained film's.", "bare_work_function_eV": 4.28}, "fit": "5 cells of C(0001) on 3 of MgO(100), with [1-100] along [001], in 26.3 Å² and 94 atoms; the film is strained by +2.2% and −1.6% in the plane and +0.2% along its normal", "values": {"electron_barrier_eV": 5.02, "hole_barrier_eV": 1.68, "work_of_separation_J_per_m2": 0.38, "shortest_distance_across_A": 3.29, "interface_dipole_eV": -0.34}, "standard_errors": {"electron_barrier_eV": 0.13, "hole_barrier_eV": 0.13, "interface_dipole_eV": 0.13}, "definitions": {"electron_barrier_eV": "The substrate's conduction edge less the Fermi level.", "hole_barrier_eV": "The Fermi level less the substrate's valence edge.", "work_of_separation_J_per_m2": "The energy to part the interface into two relaxed slabs, with the film still strained.", "shortest_distance_across_A": "The shortest distance between an atom of the substrate and one of the film.", "interface_dipole_eV": "How far joining raises the film's levels against the substrate's, from where a common vacuum level puts them.", "standard_errors": "Rough allowances for tied endings, a field in a slab, charge in r²SCAN's bands or a semimetal's gap on the k-mesh. They aren't statistical, and leave out the method's own error."}, "search": ["the learned potential PET-MAD, with D3's dispersion, relaxed 32 placings, and has a work of separation of 0.45 J/m² for this one", "MgO ends, before relaxing and in one cell of its face, in MgO, MgO at 2.1 Å", "C ends, before relaxing and in one cell of its face, in C₂, C₂ at 3.3 Å"], "other_endings": [], "bonding": "shortest distance across 3.29 Å (C–Mg, the film's atom first); contacts within 1.17 times their covalent radii and 0.7 Å of both atoms' shortest: none", "structure": {"cell_A": [[2.959, 2.959, 0.0], [-5.918, 2.959, 0.0], [0.0, 0.0, 44.8]], "symbols": "Mg O Mg O Mg O Mg O Mg O Mg O Mg O Mg O Mg O Mg O Mg O Mg O Mg O Mg O Mg O Mg O Mg O Mg O Mg O Mg O Mg O Mg O Mg O Mg O Mg O Mg O Mg O C C C C C C C C C C C C C C C C C C C C C C C C C C C C C C C C C C C C C C C C", "substrate_atoms": 54, "positions_from_the_learned_potential_A": [[-2.96, 2.96, 7.29], [-1.48, 4.44, 7.27], [-1.48, 4.44, 9.37], [-2.96, 2.96, 9.39], [-2.96, 2.96, 11.47], [-1.48, 4.44, 11.49], [-1.48, 4.44, 13.57], [-2.96, 5.92, 13.57], [-2.96, 2.96, 15.66], [-1.48, 4.44, 15.66], [-1.48, 4.44, 17.75], [-0.0, 2.96, 17.75], [-2.96, 2.96, 19.86], [-1.48, 4.44, 19.83], [-1.48, 4.44, 21.96], [-2.95, 2.96, 21.92], [-2.95, 2.96, 24.04], [-1.47, 4.44, 24.02], [2.96, 2.96, 7.29], [1.48, 1.48, 7.27], [1.48, 1.48, 9.37], [2.96, 2.96, 9.39], [2.96, 2.96, 11.47], [1.48, 1.48, 11.49], [1.48, 1.48, 13.57], [0.0, 2.96, 13.57], [0.0, 0.0, 15.66], [1.48, 1.48, 15.66], [1.48, 1.48, 17.75], [-2.96, 2.96, 17.75], [-5.92, 2.96, 19.86], [-4.44, 4.44, 19.83], [-4.43, 4.44, 21.96], [-5.91, 2.96, 21.92], [-5.91, 2.96, 24.04], [-4.43, 4.44, 24.03], [-0.0, 2.96, 7.29], [-1.48, 1.48, 7.27], [-1.48, 1.48, 9.37], [-0.0, 2.96, 9.39], [-0.0, 2.96, 11.47], [-1.48, 1.48, 11.49], [-1.48, 1.48, 13.57], [-2.96, 2.96, 13.57], [0.0, 2.96, 15.66], [-1.48, 1.48, 15.66], [-1.48, 1.48, 17.75], [-2.96, 5.92, 17.75], [0.0, 2.96, 19.86], [-1.48, 1.48, 19.83], [-1.48, 1.48, 21.96], [0.0, 2.96, 21.92], [0.01, 2.96, 24.05], [-1.47, 1.48, 24.03], [-0.72, 0.39, 37.53], [0.27, 1.38, 37.53], [2.21, 3.32, 34.01], [-1.15, 1.74, 34.01], [0.09, 1.24, 30.54], [1.09, 2.23, 30.54], [-0.06, 1.1, 27.1], [-0.46, 2.48, 27.08], [-2.49, 2.17, 37.53], [-1.5, 3.16, 37.53], [-2.53, 2.14, 34.01], [-2.93, 3.51, 34.01], [-1.68, 3.01, 30.54], [-0.69, 4.0, 30.54], [-1.84, 2.88, 27.1], [-2.24, 4.26, 27.12], [-0.13, 2.76, 37.53], [0.86, 3.75, 37.53], [-0.16, 2.73, 34.01], [-0.56, 4.11, 34.01], [0.69, 3.6, 30.54], [-1.28, 1.64, 30.54], [0.53, 3.47, 27.08], [-2.83, 1.89, 27.09], [-4.27, 3.94, 37.53], [-3.28, 4.93, 37.53], [-4.3, 3.91, 34.01], [1.22, 2.33, 34.01], [-3.46, 4.79, 30.54], [-5.42, 2.82, 30.54], [-3.61, 4.66, 27.12], [1.91, 3.07, 27.1], [-1.9, 4.53, 37.53], [-3.87, 2.57, 37.53], [-1.93, 4.5, 34.01], [-5.29, 2.92, 34.01], [-4.05, 2.42, 30.54], [-3.06, 3.41, 30.54], [-4.21, 2.29, 27.12], [-4.61, 3.66, 27.12]], "relaxed_positions_A": [[-2.96, 2.96, 7.29], [-1.48, 4.44, 7.27], [-1.48, 4.44, 9.37], [-2.96, 2.96, 9.39], [-2.96, 2.96, 11.47], [-1.48, 4.44, 11.49], [-1.48, 4.44, 13.57], [-2.96, 5.92, 13.57], [-2.96, 2.96, 15.66], [-1.48, 4.44, 15.66], [-1.48, 4.44, 17.75], [0.0, 2.96, 17.75], [-2.96, 2.96, 19.85], [-1.48, 4.44, 19.85], [-1.48, 4.44, 21.95], [-2.96, 2.96, 21.94], [-2.96, 2.96, 24.03], [-1.48, 4.44, 24.07], [2.96, 2.96, 7.29], [1.48, 1.48, 7.27], [1.48, 1.48, 9.37], [2.96, 2.96, 9.39], [2.96, 2.96, 11.47], [1.48, 1.48, 11.49], [1.48, 1.48, 13.57], [0.0, 2.96, 13.57], [0.0, 0.0, 15.66], [1.48, 1.48, 15.66], [1.48, 1.48, 17.75], [-2.96, 2.96, 17.75], [-5.92, 2.96, 19.85], [-4.44, 4.44, 19.85], [-4.44, 4.44, 21.95], [-5.92, 2.96, 21.94], [-5.92, 2.96, 24.03], [-4.44, 4.44, 24.07], [-0.0, 2.96, 7.29], [-1.48, 1.48, 7.27], [-1.48, 1.48, 9.37], [-0.0, 2.96, 9.39], [-0.0, 2.96, 11.47], [-1.48, 1.48, 11.49], [-1.48, 1.48, 13.57], [-2.96, 2.96, 13.57], [0.0, 2.96, 15.66], [-1.48, 1.48, 15.66], [-1.48, 1.48, 17.75], [-2.96, 5.92, 17.75], [-0.0, 2.96, 19.85], [-1.48, 1.48, 19.85], [-1.48, 1.48, 21.95], [-0.0, 2.96, 21.94], [-0.0, 2.96, 24.03], [-1.48, 1.48, 24.06], [-0.69, 0.44, 37.48], [0.3, 1.43, 37.48], [2.23, 3.37, 33.97], [-1.13, 1.79, 33.97], [0.09, 1.24, 30.6], [1.08, 2.23, 30.6], [-0.06, 1.1, 27.26], [-0.46, 2.47, 27.25], [-2.47, 2.21, 37.48], [-1.48, 3.21, 37.48], [-2.5, 2.19, 33.97], [-2.9, 3.56, 33.97], [-1.68, 3.01, 30.6], [-0.69, 4.0, 30.6], [-1.84, 2.87, 27.26], [-2.24, 4.25, 27.27], [-0.1, 2.81, 37.48], [0.89, 3.8, 37.48], [-0.14, 2.78, 33.97], [-0.53, 4.15, 33.97], [0.69, 3.6, 30.6], [-1.28, 1.64, 30.6], [0.53, 3.46, 27.25], [-2.83, 1.88, 27.26], [-4.25, 3.99, 37.48], [-3.25, 4.98, 37.48], [-4.28, 3.96, 33.97], [1.24, 2.38, 33.97], [-3.46, 4.79, 30.6], [-5.43, 2.82, 30.6], [-3.61, 4.65, 27.27], [1.91, 3.06, 27.26], [-1.88, 4.58, 37.48], [-3.85, 2.61, 37.48], [-1.91, 4.55, 33.97], [-5.27, 2.97, 33.97], [-4.05, 2.42, 30.6], [-3.06, 3.41, 30.6], [-4.2, 2.28, 27.27], [-4.6, 3.66, 27.27]], "largest_force_eV_per_A": 0.036}, "notes_on_the_results": {"warnings": ["C has few states at its Fermi level, which its faces, strain or doping can therefore move, and it's calculated without spin–orbit coupling. On this k-mesh its slab shows a gap of 0.26 eV, within which that level is unsure, and the standard errors allow half of it.", "Alone, the slab of C has rearranged, moving an atom of C by 1.3 Å, much as in the joined cell. Its bare levels are that slab's, and the work is measured against it."]}, "run_times": ["structure search with the learned potential PET-MAD and D3 (94 atoms): 300 s on 16 vCPUs (AMD EPYC).", "r²SCAN+rVV10 potentials and edges of a bulk crystal in our DFT code (2 atoms): 6 s on 16 vCPUs (Intel Xeon).", "HSE06 band edges of a bulk crystal in our DFT code (2 atoms): 4 s on 16 vCPUs (AMD EPYC).", "r²SCAN+rVV10 relaxation of a slab in our DFT code, 3 runs (40 to 94 atoms): 25 to 181 s each on 16 vCPUs (AMD EPYC).", "r²SCAN+rVV10 single point of a slab in our DFT code, 3 runs (40 to 94 atoms): 61 to 421 s each on 16 vCPUs (AMD EPYC, Intel Xeon)."]}